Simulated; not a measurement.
{"formula": "Cs3AsO3", "space_group": "P2_13", "property": "effective masses", "method": {"name": "r²SCAN+rVV10 without spin–orbit coupling or phonons, as the bare bands' conductivity masses, averaged over each edge's carriers at 300 K", "program": "The DFT code and BoltzTraP2 26.3.1", "known_error": "We have no test on bands as narrow as its holes', whose masses depend strongly on the functional, and whose real carriers often hop as small polarons, while in our tests the electrons' masses of 12 semiconductors were 8% off HSE06's."}, "notes": ["The distance to the next band is the least at one k-point, among the states within 0.1 eV of the edge.", "Coordinates of k are in the reciprocal axes of the conventional cell.", "The remaining notes are on the crystal's structure and ground state.", "The gap in r²SCAN+rVV10 is typically 20 to 30% too narrow, by our tests."], "structure": {"cell": {"a": 8.908}, "sites": [["Cs", "4a", 0.018, 0.018, 0.018], ["Cs", "4a", 0.2692, 0.2692, 0.2692], ["Cs", "4a", 0.7725, 0.7725, 0.7725], ["As", "4a", 0.4972, 0.4972, 0.4972], ["O", "12b", 0.0056, 0.1976, 0.468]], "relaxed_in": "r²SCAN+rVV10", "starting_structure": "a guess, made by putting other elements into another crystal's structure, and relaxing or resizing it with learned potentials"}, "values": {"electron_mass_mₑ": 1.1, "electron_density_of_states_mass_mₑ": 3.5, "effective_density_of_conduction_states_at_300_K_per_cm3": 1.6e+20, "conduction_bottom_at": "near k = (0.45, 0, 0)", "distance_to_the_next_conduction_band_eV": 0.0, "hole_mass_mₑ": 4.4, "hole_density_of_states_mass_mₑ": 8.3, "effective_density_of_valence_states_at_300_K_per_cm3": 6e+20, "valence_top_at": "R", "distance_to_the_next_valence_band_eV": 0.0}, "ground_state": {"method": "r²SCAN+rVV10", "program": "dft", "energy_above_hull_meV_per_atom": 0, "magnetic_order": "none"}, "notes_on_the_results": {"notes": ["Four bands meet at the valence top, to within 5 meV."]}, "run_times": {"this_property": ["r²SCAN+rVV10 single point with band energies, 6 runs (28 atoms, 3×3×3 k-mesh): from 21 s (bands at 11 k-points) to 5.9 min (bands at 320 k-points) on 16 vCPUs, summing to 12 min.", "BoltzTraP2, band interpolation and Boltzmann transport (28 atoms, 12 bands, 441 irreducible k-points): 9 s on 4 vCPUs (AMD EPYC).", "Together these used 3.2 vCPU-hours."]}}